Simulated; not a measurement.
{"series": "Clusters of 4 atoms on Si(111), with one H on each top Si atom", "what_changes": "the metal", "about": "These values are gathered from the members' own records, and the series may have further members that aren't given here. A pair of members is compared in the methods that have both. The methods disagree on it if two put it in opposite orders, each by more than any stated margin, and it's otherwise too close to tell if one is within that margin. Signs are counted likewise. A percentage is null where the mean size is within the margin. Agreement between methods doesn't show that they're right.", "quantities": [{"quantity": "binding per atom, against lone adatoms, in eV"}, {"quantity": "energy per atom over the bulk metal, in eV", "methods_and_checks": ["Slab DFT in our DFT code, on the lowest flat and heaped clusters that a search with learned potentials and DFT found. Each semilocal method relaxed those, and any hybrid's or VASP's values are single points. A positive binding is a gain. One that breaks or much stretches a bond of the slab counts as reacted, and is used only where no other was found, or where most clusters react. A cluster is heaped if an atom sits on top of others, or stands over 1.2 Å above one and clearly further from the slab, so an upright one counts. Any other is called flat, and can be tilted, puckered or even three-dimensional. Either may be a saddle. This method missed our own marks against measurements. In r²SCAN+rVV10, dimers' binding on metals had a median error of 47% (0.09 eV; always guessing the measured median gives 34%), too strong in 6 of 14, with the right sign in 10 of 11 changes over 0.1 eV. Lone atoms' binding, nearly all on metals, had a median error of 26% (0.53 eV; always guessing the measured median gives 15%), too strong in 21 of 26, with the right sign in 48 of 62 changes over 0.1 eV. Whether the flat cluster of six is the lower gave the observed wetting in 50 of 59 pairs, and wrongly said 'wets' in 9 and 'does not wet' in 0, while guessing that metals alone are wetted gets 50. No nitride, silica or passivated face was among these. The search can miss a form's lowest cluster, and the slab, its mesh or a sheet's cell can be too small. A search of twice the effort from another seed, on 25 random pairs whose surface mostly stays intact, ended over 0.1 eV lower for 8 of 129 structures and as much higher for 1 (by at most 1.2 eV, or 11% of that one's binding against free atoms). It found 6 forms that the first hadn't, and missed 3. With a denser mesh (and a metal one layer thicker) or a wider sheet, the binding per atom of 12 clusters of four against free atoms moved by at most 0.09 eV (2%). Heaped less flat moved by at most 0.11 eV (10% of its mean size), but for one case whose new search missed the lowest heap, by 2.0 eV."], "members": [{"member": "Ag", "note": "A reacted structure lies 0.7 eV lower in r²SCAN+rVV10. Its own record lists doubts.", "r²SCAN+rVV10": 1.58, "PBEsol": 1.41, "rev-vdW-DF2": 1.34}, {"member": "Al", "note": "Its flat form's atoms differ in height by 1.4 Å, so that form isn't a level layer. A reacted structure lies 2.1 eV lower in r²SCAN+rVV10. Its own record lists doubts.", "r²SCAN+rVV10": 1.82}, {"member": "Cu", "note": "A reacted structure lies 1.4 eV lower in r²SCAN+rVV10. Its own record lists doubts.", "r²SCAN+rVV10": 1.58, "PBEsol": 1.39, "rev-vdW-DF2": 1.4}, {"member": "Mg", "note": "A reacted structure lies 0.5 eV lower in r²SCAN+rVV10. Its own record lists doubts.", "r²SCAN+rVV10": 1.3, "PBEsol": 1.19, "rev-vdW-DF2": 1.01}, {"member": "Zn", "note": "Its own record lists doubts.", "r²SCAN+rVV10": 1.25, "PBEsol": 1.15, "rev-vdW-DF2": 0.86}], "agreement": {"margin": 0.04, "all methods": {"on_each_member's_sign": {"agree": 4, "disagree": 0}, "on_each_pair's_order": {"agree": 4, "disagree": 0, "too_close_to_tell": 2}}, "PBEsol against r²SCAN+rVV10": {"on_each_member's_sign": {"agree": 4, "disagree": 0}, "on_each_pair's_order": {"agree": 4, "disagree": 0, "too_close_to_tell": 2}, "mean_difference": -0.143, "mean_absolute_difference_as_percent_of_the_mean_size": 10.0, "mean_absolute_difference_in_changes_between_members_as_percent_of_their_mean_size": 26.0}, "rev-vdW-DF2 against r²SCAN+rVV10": {"on_each_member's_sign": {"agree": 4, "disagree": 0}, "on_each_pair's_order": {"agree": 5, "disagree": 0, "too_close_to_tell": 1}, "mean_difference": -0.275, "mean_absolute_difference_as_percent_of_the_mean_size": 19.3, "mean_absolute_difference_in_changes_between_members_as_percent_of_their_mean_size": 53.5}}}, {"quantity": "heaped less flat, for the whole cluster (positive if flat is lower), in eV", "methods_and_checks": ["Slab DFT in our DFT code, on the lowest flat and heaped clusters that a search with learned potentials and DFT found. Each semilocal method relaxed those, and any hybrid's or VASP's values are single points. A positive binding is a gain. One that breaks or much stretches a bond of the slab counts as reacted, and is used only where no other was found, or where most clusters react. A cluster is heaped if an atom sits on top of others, or stands over 1.2 Å above one and clearly further from the slab, so an upright one counts. Any other is called flat, and can be tilted, puckered or even three-dimensional. Either may be a saddle. This method missed our own marks against measurements. In r²SCAN+rVV10, dimers' binding on metals had a median error of 47% (0.09 eV; always guessing the measured median gives 34%), too strong in 6 of 14, with the right sign in 10 of 11 changes over 0.1 eV. Lone atoms' binding, nearly all on metals, had a median error of 26% (0.53 eV; always guessing the measured median gives 15%), too strong in 21 of 26, with the right sign in 48 of 62 changes over 0.1 eV. Whether the flat cluster of six is the lower gave the observed wetting in 50 of 59 pairs, and wrongly said 'wets' in 9 and 'does not wet' in 0, while guessing that metals alone are wetted gets 50. No nitride, silica or passivated face was among these. The search can miss a form's lowest cluster, and the slab, its mesh or a sheet's cell can be too small. A search of twice the effort from another seed, on 25 random pairs whose surface mostly stays intact, ended over 0.1 eV lower for 8 of 129 structures and as much higher for 1 (by at most 1.2 eV, or 11% of that one's binding against free atoms). It found 6 forms that the first hadn't, and missed 3. With a denser mesh (and a metal one layer thicker) or a wider sheet, the binding per atom of 12 clusters of four against free atoms moved by at most 0.09 eV (2%). Heaped less flat moved by at most 0.11 eV (10% of its mean size), but for one case whose new search missed the lowest heap, by 2.0 eV."], "members": [{"member": "Al", "note": "Its flat form's atoms differ in height by 1.4 Å, so that form isn't a level layer. A reacted structure lies 2.1 eV lower in r²SCAN+rVV10. Its own record lists doubts.", "r²SCAN+rVV10": 0.44, "HSE06+D3(BJ)": 0.39}, {"member": "Bi", "note": "Its flat form's atoms differ in height by 0.9 Å, so that form isn't a level layer. Its own record lists doubts.", "r²SCAN+rVV10": -1.48, "PBEsol": -1.8, "rev-vdW-DF2": -1.62, "HSE06+D3(BJ)": -1.5}, {"member": "Cu", "note": "A reacted structure lies 1.4 eV lower in r²SCAN+rVV10. Its own record lists doubts.", "r²SCAN+rVV10": 0.21, "PBEsol": 0.31, "rev-vdW-DF2": 0.23, "HSE06+D3(BJ)": 0.24}, {"member": "In", "note": "A reacted structure lies 0.4 eV lower in r²SCAN+rVV10. Its own record lists doubts.", "r²SCAN+rVV10": 0.25, "PBEsol": 0.09, "rev-vdW-DF2": 0.34, "HSE06+D3(BJ)": 0.25}, {"member": "Mg", "note": "A reacted structure lies 0.5 eV lower in r²SCAN+rVV10. Its own record lists doubts.", "r²SCAN+rVV10": -0.42, "PBEsol": -0.23, "rev-vdW-DF2": -0.15, "HSE06+D3(BJ)": -0.03}, {"member": "Sb", "note": "Its flat form's atoms differ in height by 0.8 Å, so that form isn't a level layer. Its own record lists doubts.", "r²SCAN+rVV10": -1.67, "rev-vdW-DF2": -1.74, "HSE06+D3(BJ)": -1.65}, {"member": "Sn", "note": "Its flat form's atoms differ in height by 0.9 Å, so that form isn't a level layer. In PBEsol its lone adatom is another, from a wider search. Its own record lists doubts.", "r²SCAN+rVV10": 0.22, "PBEsol": 0.15, "rev-vdW-DF2": 0.2, "HSE06+D3(BJ)": 0.35}, {"member": "Zn", "note": "Its own record lists doubts.", "PBEsol": -0.32, "rev-vdW-DF2": -0.18, "HSE06+D3(BJ)": -0.07}]}]}